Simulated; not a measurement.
{"formula": "InHf3F15", "space_group": "R-3c", "property": "elastic stiffness", "method": {"name": "r²SCAN, from the stresses under strains of about 1% with the atoms relaxed, at 0 K", "program": "dft", "known_error": "In our tests of r²SCAN on semiconductors and insulators without moments, the bulk modulus was typically 6% from the measured one (167 crystals), and the shear modulus 4%, mostly too high (57)."}, "notes": ["The constants are the independent ones, in Voigt's notation, with x along a and y in the plane of a and b.", "The first three moduli are a polycrystal's, as Hill's means of Reuss's and Voigt's bounds, and they give the sound speeds and the Debye temperature. The hydrostatic bulk modulus is a single crystal's, in the limit of zero pressure. The minimum conductivity is Cahill's estimate of what vibrations alone would carry in the same solid fully disordered, at high temperature, and isn't the crystal's.", "An elastically stable crystal can still have unstable vibrations.", "The values leave out spin–orbit coupling.", "The remaining notes are on the crystal's structure and ground state.", "The gap of a halide in r²SCAN is typically 25 to 35% too narrow, by our tests."], "caution": "Some of these results are doubtful; see the notes after them.", "values": {"bulk_modulus_GPa": 105, "shear_modulus_GPa": 54.1, "young_modulus_GPa": 139, "poisson_ratio": 0.28, "elastically_stable": true, "elastic_constants_GPa": {"C11": 159, "C12": 59.5, "C13": 80.1, "C33": 203, "C44": 93.3, "C14": 42.9}, "density_g_per_cm3": 6.67, "hydrostatic_bulk_modulus_GPa": 104, "bulk_modulus_bounds_GPa": [104, 107], "shear_modulus_bounds_GPa": [40.8, 67.4], "universal_anisotropy_index": 3.3, "bulk_over_shear_modulus": 1.94, "young_moduli_along_x_y_z_GPa": [86.7, 86.7, 144], "linear_compressibilities_along_x_y_z_per_TPa": [3.9, 3.9, 1.85], "longitudinal_sound_speed_km_per_s": 5.16, "transverse_sound_speed_km_per_s": 2.85, "mean_sound_speed_km_per_s": 3.17, "debye_temperature_K": 410, "minimum_lattice_thermal_conductivity_W_per_m_K": 1.1}, "structure": {"cell": {"a": 12.065, "c": 11.078}, "sites": [["In", "6a", 0, 0, 0.25], ["Hf", "18e", 0.4302, 0, 0.25], ["F", "18e", 0.7125, 0, 0.25], ["F", "36f", 0.0505, 0.4746, 0.6239], ["F", "36f", 0.0764, 0.1594, 0.1382]], "relaxed_in": "r²SCAN", "starting_structure": "a guess, made by putting other elements into another crystal's structure, and relaxing or resizing it with learned potentials"}, "ground_state": {"method": "r²SCAN", "program": "dft", "energy_above_hull_meV_per_atom": 0, "magnetic_order": "none"}, "notes_on_the_results": {"notes": ["The crystal is so anisotropic that its polycrystal's shear modulus, and what follows from that, is only a rough guide."]}, "run_times": {"this_property": ["r²SCAN relaxation in a fixed cell for the elastic constants, 5 runs (38 atoms, 54 k-points): from 13 s (3 steps) to 41 s (5 steps) on 16 vCPUs (AMD EPYC), summing to 2.7 min."]}}